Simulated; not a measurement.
{"series": "Adsorption of Hacac on anatase TiO₂(001)", "what_changes": "how the surface is ended", "about": "These values are gathered from the members' own records, and the series may have further members that aren't given here. A pair of members is compared in the methods that have both. The methods disagree on it if two put it in opposite orders, each by more than any stated margin, and it's otherwise too close to tell if one is within that margin. Signs are counted likewise. A percentage is null where the mean size is within the margin. Agreement between methods doesn't show that they're right.", "quantities": [{"quantity": "adsorption energy, in eV", "methods_and_checks": ["Plane-wave PAW DFT, with one adsorbate in a periodic slab's cell. A learned potential proposed the poses, r²SCAN+rVV10 relaxed the best, and the other functionals took its lowest structure, which they relaxed again on metals and left as it was elsewhere, so another form may be lower in them. Each value is for the lowest structure found in which the adsorbate stays whole, counted from the clean slab and the free adsorbate, and is negative for binding. A member that reacted in every start, or in effect in its lowest structure, is missing. Reactions weren't searched for and no barrier was calculated, so a member with no remark on a lower product may be only metastable too. Members can also differ in their cell, as each one's coverage shows, and unlike surfaces in their slab's thickness and in how fully they're ended."], "members": [{"member": "bare anatase TiO₂(001)", "note": "0.8 per nm²; O bonded to the surface's Ti at 1.86 Å, with 1 Ti–O bond of the slab opened; counted from a metastable form of the clean slab; the search also met a lower product of a reaction, at -3.17 eV in r²SCAN+rVV10", "r²SCAN+rVV10": -2.36, "rev-vdW-DF2": -1.97, "RPBE-D3": -1.63, "HSE06-D3": -2.55, "ωB97M-V": -2.47}, {"member": "fluorinated anatase TiO₂(001), with 4.7 terminal F per nm²", "note": "0.8 per nm²; O bonded to the surface's Ti at 2.00 Å; its class is unchecked against measurements", "r²SCAN+rVV10": -1.37, "rev-vdW-DF2": -1.04, "RPBE-D3": -0.82, "HSE06-D3": -1.15, "ωB97M-V": -1.35}, {"member": "hydroxylated anatase TiO₂(001), with 4.7 terminal OH per nm²", "note": "0.8 per nm²; O bonded to the surface's Ti at 2.22 Å, hydrogen-bonded; its class is unchecked against measurements", "r²SCAN+rVV10": -1.05, "rev-vdW-DF2": -0.8, "RPBE-D3": -0.76, "HSE06-D3": -1.03, "ωB97M-V": -1.08}], "agreement": {"margin": 0.05, "all methods": {"on_each_member's_sign": {"agree": 3, "disagree": 0}, "on_each_pair's_order": {"agree": 3, "disagree": 0}}, "rev-vdW-DF2 against r²SCAN+rVV10": {"on_each_member's_sign": {"agree": 3, "disagree": 0}, "on_each_pair's_order": {"agree": 3, "disagree": 0}, "mean_difference": 0.323, "mean_absolute_difference_as_percent_of_the_mean_size": 20.3, "mean_absolute_difference_in_changes_between_members_as_percent_of_their_mean_size": 10.7}, "RPBE-D3 against r²SCAN+rVV10": {"on_each_member's_sign": {"agree": 3, "disagree": 0}, "on_each_pair's_order": {"agree": 3, "disagree": 0}, "mean_difference": 0.523, "mean_absolute_difference_as_percent_of_the_mean_size": 32.8, "mean_absolute_difference_in_changes_between_members_as_percent_of_their_mean_size": 33.6}, "HSE06-D3 against r²SCAN+rVV10": {"on_each_member's_sign": {"agree": 3, "disagree": 0}, "on_each_pair's_order": {"agree": 3, "disagree": 0}, "mean_difference": 0.0167, "mean_absolute_difference_as_percent_of_the_mean_size": 9.0, "mean_absolute_difference_in_changes_between_members_as_percent_of_their_mean_size": 31.3}, "ωB97M-V against r²SCAN+rVV10": {"on_each_member's_sign": {"agree": 3, "disagree": 0}, "on_each_pair's_order": {"agree": 3, "disagree": 0}, "mean_difference": -0.04, "mean_absolute_difference_as_percent_of_the_mean_size": 3.3, "mean_absolute_difference_in_changes_between_members_as_percent_of_their_mean_size": 9.9}}}]}